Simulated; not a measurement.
{"material": "P4₂/nmc HfO₂(001) on I-4 Cu₂ZnSnSe₄(001)", "family": "junctions of semiconductors and insulators", "design": {"substrate": "Cu2ZnSnSe4", "film": "HfO2 P4_2/nmc", "fit": 1}, "method": "One abrupt interface between two stoichiometric slabs in vacuum, at 0 K, with the film strained to the substrate. Indices are on the axes of each space group's standard setting. Each crystal was relaxed beforehand in r²SCAN+rVV10 in VASP. The learned potential PET-MAD ranked its faces and endings, and with D3 chose the arrangement, and but for magnetic metals and some other magnets set the film's thinning and inner displacements and each slab's far face, which DFT holds as they are. r²SCAN+rVV10 in our DFT code (PAW, 480 eV, dipole correction) relaxed up to 6 Å on each side of the interface, and the same atoms of each slab alone, for up to three pairs of endings. The values are those of the pair with the highest work of separation less the cost of its two cuts, which is the potential's less what the bare slabs gain in DFT. Band edges are those of the unstrained bulk crystals in HSE06, plus any spin–orbit shift from r²SCAN in VASP, lined up by the atoms' potentials in each slab's middle, and followed to the interface along any field there.", "check_against_measurements": {"summary": "The valence offsets were compared with published measurements on 103 pairs, whatever face was measured, and the conduction offsets on 40, many of them derived from measured gaps. They were 0.91 and 0.93 eV off (root mean square). Half of the valence offsets were within 0.38 eV, but 19 missed by over 1 eV, and the worst by 3.9 eV. Sorted afterwards, those with a face that is said to be made neutral by a partly filled plane, or with a warning of a field, did no better than predicting no change, and those with a gap of over 6 eV were about 1.2 eV off. The work and the dipole are unchecked. About a fifth of the library was added after this comparison: most of its magnets, ordered alloys and semimetals, every crystal of over 24 atoms, and those with Pr, Nd or a noble gas.", "properties": {"valence offset": {"bar": "missed, with a mean error in a change of 0.92 eV, against a bar of 0.35 and 1.76 for predicting no change", "least_change_taken_as_resolved": "0.95 eV"}, "conduction offset": {"bar": "missed, with a mean error in a change of 0.70 eV, against a bar of 0.35 and 1.42 for predicting no change", "least_change_taken_as_resolved": "0.95 eV"}}}, "warnings": ["Nothing tests how far the two crystals would react in time, or whether this interface could be grown. Other faces, endings or oxygen contents can give very different values."], "caution": "Some of these results are doubtful; see the notes after them.", "substrate": {"formula": "Cu2ZnSnSe4", "space_group": "I-4", "lattice_lengths_A": [5.678, 5.678, 11.33], "face": "(001)", "cells_in_the_ending": 2, "outer_planes_before_relaxing": "CuSn, Se₄ at 1.5 Å, Cu₂Zn₂ at 2.8 Å", "on_the_relaxed_bare_face": "each element's outermost atom lies at a depth of 0.0 Å for Sn, 0.4 Å for Cu, 0.5 Å for Se and 1.8 Å for Zn", "hse06_gap_eV": 0.76, "r2scan_rvv10_gap_without_spin_orbit_coupling_eV": 0.08, "spin_orbit_coupling_included": true, "bare_ionisation_energy_eV": 5.89, "bare_electron_affinity_eV": 5.13}, "film": {"formula": "HfO2", "space_group": "P4_2/nmc", "lattice_lengths_A": [3.564, 3.564, 5.152], "face": "(001)", "cells_in_the_ending": 1, "outer_planes_before_relaxing": "O, Hf at 1.0 Å, O at 2.1 Å, O at 2.6 Å", "on_the_relaxed_bare_face": "each element's outermost atom lies at a depth of 0.0 Å for O and 0.9 Å for Hf", "note": "The lattice lengths are the unstrained crystal's, and the bare levels the strained film's.", "hse06_gap_eV": 6.3, "r2scan_rvv10_gap_without_spin_orbit_coupling_eV": 5.16, "spin_orbit_coupling_included": true, "bare_ionisation_energy_eV": 9.03, "bare_electron_affinity_eV": 2.73}, "fit": "5 cells of HfO₂(001) on 2 of Cu₂ZnSnSe₄(001), with [2-10] along [110], in 64.5 Å² and 169 atoms; the film is strained by +0.8% and +0.8% in the plane and −0.2% along its normal", "values": {"valence_offset_eV": -3.81, "conduction_offset_eV": 1.73, "work_of_separation_J_per_m2": 0.53, "shortest_distance_across_A": 2.06, "interface_dipole_eV": -0.67, "alignment": "straddling (type I), with the lower conduction edge in Cu₂ZnSnSe₄ and the higher valence edge in Cu₂ZnSnSe₄"}, "standard_errors": {}, "definitions": {"valence_offset_eV": "The film's valence edge less the substrate's.", "conduction_offset_eV": "The film's conduction edge less the substrate's.", "work_of_separation_J_per_m2": "The energy to part the interface into two relaxed slabs, with the film still strained.", "shortest_distance_across_A": "The shortest distance between an atom of the substrate and one of the film.", "interface_dipole_eV": "How far joining raises the film's levels against the substrate's, from where a common vacuum level puts them."}, "search": ["the learned potential PET-MAD, with D3's dispersion, relaxed 64 placings of 2 pairs of endings, and has a work of separation of 0.56 J/m² for this one", "Cu₂ZnSnSe₄(001) is made neutral by a partly filled outer plane, and ends, before relaxing and in 2 cells of its face, in CuSn, Se₄ at 1.5 Å, Cu₂Zn₂ at 2.8 Å", "HfO₂ ends, before relaxing and in one cell of its face, in O, Hf at 1.0 Å, O at 2.1 Å, O at 2.6 Å"], "other_endings": ["in the same DFT with Cu₂ZnSnSe₄ ending in CuZn, Se₄ at 1.4 Å, Cu₂Sn₂ at 2.8 Å, which ranks 0.17 J/m² behind: valence offset −3.59 eV, conduction offset +1.95 eV, dipole +0.05 eV and work of separation 0.42 J/m², with a bare ionisation energy of 5.40 eV for Cu₂ZnSnSe₄ and O–Zn nearest across (its joined cell's furthest atom, of Cu, moved 1.35 Å; less sure, for a rearranged joined cell and a rearranged bare slab)"], "bonding": "shortest distance across 2.06 Å (O–Sn, the film's atom first); contacts within 1.17 times their covalent radii and 0.7 Å of both atoms' shortest: O–Sn 1.6 per nm² at 2.06 Å, O–Cu 1.6 per nm² at 2.15 Å, Hf–Se 3.1 per nm² at 2.98–3.12 Å", "structure": {"cell_A": [[5.678, 5.678, 0.0], [-5.678, 5.678, 0.0], [0.0, 0.0, 56.0]], "symbols": "Cu Sn Se Se Se Se Cu Zn Cu Zn Se Se Se Se Cu Sn Cu Sn Se Se Se Se Cu Zn Cu Zn Se Se Se Se Cu Sn Cu Sn Se Se Se Se Cu Zn Cu Zn Se Se Se Se Cu Sn Cu Sn Se Se Se Se Cu Zn Cu Zn Se Se Se Se Cu Sn O Hf O O Hf O O Hf O O Hf O O Hf O O Hf O O Hf O O Hf O O Hf O O Hf O O Hf O O Hf O O Hf O O Hf O O Hf O O Hf O O Hf O O Hf O O Hf O O Hf O O Hf O O Hf O O Hf O O Hf O O Hf O O Hf O O Hf O O Hf O O Hf O O Hf O O Hf O O Hf O O Hf O O Hf O O Hf O", "substrate_atoms": 64, "positions_from_the_learned_potential_A": [[2.2, 5.09, 9.38], [-0.95, 7.68, 7.54], [4.33, 4.4, 8.64], [-3.67, 6.54, 8.76], [-2.01, 4.74, 8.77], [1.36, 7.19, 8.79], [-2.69, 8.42, 9.97], [-5.53, 5.64, 10.15], [-2.83, 2.93, 10.16], [-0.18, 5.69, 10.14], [1.36, 9.81, 11.63], [-1.32, 1.53, 11.44], [1.36, 4.11, 11.45], [-1.36, 7.23, 11.62], [-0.0, 2.84, 13.01], [-2.84, 5.68, 13.01], [-0.0, 8.52, 13.01], [2.84, 5.68, 13.01], [1.32, 1.47, 14.48], [-1.32, 9.88, 14.48], [1.32, 7.15, 14.48], [-1.32, 4.21, 14.48], [0.0, 11.36, 15.84], [-2.84, 8.52, 15.84], [-0.0, 5.68, 15.84], [2.84, 8.52, 15.84], [-1.47, 7.0, 17.2], [1.47, 4.36, 17.2], [4.21, 7.0, 17.2], [-4.21, 4.36, 17.2], [2.84, 5.68, 18.67], [-0.0, 8.52, 18.67], [-2.84, 5.68, 18.67], [0.0, 2.84, 18.67], [4.16, 4.31, 20.15], [-4.16, 7.04, 20.15], [-1.52, 4.31, 20.15], [1.52, 7.04, 20.15], [-2.84, 8.52, 21.51], [0.0, 11.36, 21.51], [2.84, 8.52, 21.51], [-0.0, 5.68, 21.51], [1.37, 9.84, 22.86], [-1.37, 1.52, 22.86], [1.37, 4.16, 22.86], [-1.37, 7.2, 22.86], [-0.0, 2.84, 24.36], [-2.82, 5.66, 24.35], [0.05, 8.47, 24.33], [2.8, 5.72, 24.37], [1.45, 1.56, 25.78], [-1.34, 9.84, 25.71], [1.23, 7.1, 25.87], [-1.32, 4.19, 25.87], [5.6, 5.71, 26.93], [-2.55, 8.46, 27.36], [-0.19, 5.65, 27.41], [-2.96, 2.96, 27.22], [-0.66, 7.63, 28.67], [1.3, 3.85, 28.64], [3.64, 6.73, 28.41], [-4.23, 4.76, 28.71], [-2.33, 6.06, 28.88], [0.36, 1.55, 28.96], [-4.18, 5.19, 48.46], [-2.48, 4.62, 47.53], [-1.9, 6.33, 46.61], [-4.18, 5.19, 45.86], [-3.64, 6.9, 44.9], [-1.93, 6.35, 43.92], [-4.2, 5.22, 43.3], [-2.5, 4.64, 42.3], [-1.93, 6.35, 41.27], [-4.2, 5.21, 40.76], [-3.63, 6.91, 39.73], [-1.93, 6.35, 38.7], [-4.2, 5.21, 38.19], [-2.5, 4.64, 37.16], [-1.91, 6.34, 36.12], [-4.21, 5.24, 35.57], [-3.6, 6.88, 34.53], [-1.93, 6.23, 33.53], [-4.21, 5.07, 32.91], [-2.52, 4.52, 31.99], [-2.06, 6.16, 30.96], [-0.77, 4.06, 48.46], [0.93, 3.49, 47.53], [1.51, 5.19, 46.61], [-0.77, 4.06, 45.86], [-0.23, 5.77, 44.9], [1.48, 5.22, 43.92], [-0.79, 4.09, 43.3], [0.91, 3.51, 42.3], [1.48, 5.21, 41.27], [-0.79, 4.08, 40.76], [-0.23, 5.78, 39.73], [1.48, 5.21, 38.7], [-0.79, 4.08, 38.19], [0.91, 3.51, 37.16], [1.49, 5.2, 36.13], [-0.81, 4.07, 35.52], [-0.23, 5.78, 34.57], [1.42, 5.02, 33.58], [-0.77, 3.9, 32.78], [1.0, 3.66, 31.88], [1.41, 5.4, 31.04], [0.36, 7.46, 48.46], [2.07, 6.9, 47.53], [2.64, 8.6, 46.61], [0.36, 7.47, 45.86], [0.91, 9.17, 44.9], [2.62, 8.62, 43.92], [0.35, 7.49, 43.3], [2.05, 6.92, 42.3], [2.62, 8.62, 41.27], [0.34, 7.48, 40.76], [0.91, 9.19, 39.73], [2.61, 8.62, 38.7], [0.34, 7.48, 38.19], [2.05, 6.92, 37.16], [2.56, 8.64, 36.14], [0.34, 7.47, 35.53], [0.93, 9.2, 34.59], [2.61, 8.55, 33.59], [0.29, 7.48, 32.82], [2.07, 7.01, 31.98], [2.64, 8.58, 30.95], [3.77, 6.33, 48.46], [5.47, 5.76, 47.53], [0.37, 1.78, 46.61], [3.77, 6.33, 45.86], [-1.37, 2.36, 44.9], [0.35, 1.81, 43.92], [3.75, 6.36, 43.3], [5.45, 5.78, 42.3], [0.34, 1.8, 41.27], [3.75, 6.35, 40.76], [-1.36, 2.37, 39.73], [0.34, 1.81, 38.7], [3.75, 6.35, 38.19], [5.45, 5.78, 37.16], [0.3, 1.83, 36.13], [3.73, 6.36, 35.57], [-1.29, 2.33, 34.55], [0.35, 1.65, 33.57], [3.7, 6.3, 32.92], [5.4, 5.61, 32.08], [0.35, 1.66, 30.99], [2.64, 2.92, 48.46], [-1.34, 8.03, 47.53], [-0.77, 9.73, 46.61], [2.64, 2.92, 45.86], [3.18, 4.63, 44.9], [-0.79, 9.76, 43.92], [2.62, 2.95, 43.3], [-1.36, 8.05, 42.3], [-0.79, 9.75, 41.27], [2.62, 2.94, 40.76], [3.18, 4.64, 39.73], [-0.79, 9.76, 38.7], [2.61, 2.94, 38.19], [-1.36, 8.05, 37.16], [-0.8, 9.75, 36.15], [2.61, 2.92, 35.5], [3.18, 4.66, 34.6], [-0.79, 9.81, 33.64], [2.64, 2.83, 32.69], [-1.37, 7.92, 31.75], [-0.92, 9.74, 31.03]], "relaxed_positions_A": [[2.2, 5.09, 9.38], [-0.95, 7.68, 7.54], [4.33, 4.4, 8.64], [-3.67, 6.54, 8.76], [-2.01, 4.74, 8.77], [1.36, 7.19, 8.79], [-2.69, 8.42, 9.97], [-5.53, 5.64, 10.15], [-2.83, 2.93, 10.16], [-0.18, 5.69, 10.14], [1.36, 9.81, 11.63], [-1.32, 1.53, 11.44], [1.36, 4.11, 11.45], [-1.36, 7.23, 11.62], [0.0, 2.84, 13.01], [-2.84, 5.68, 13.01], [0.0, 8.52, 13.01], [2.84, 5.68, 13.01], [1.32, 1.47, 14.48], [-1.32, 9.88, 14.48], [1.32, 7.15, 14.48], [-1.32, 4.21, 14.48], [0.0, 11.36, 15.84], [-2.84, 8.52, 15.84], [0.0, 5.68, 15.84], [2.84, 8.52, 15.84], [-1.47, 7.0, 17.2], [1.47, 4.36, 17.2], [4.21, 7.0, 17.2], [-4.21, 4.36, 17.2], [2.84, 5.68, 18.67], [0.0, 8.52, 18.67], [-2.84, 5.68, 18.67], [0.0, 2.84, 18.67], [4.16, 4.31, 20.15], [-4.16, 7.04, 20.15], [-1.52, 4.31, 20.15], [1.52, 7.04, 20.15], [-2.84, 8.52, 21.51], [0.0, 11.36, 21.51], [2.84, 8.52, 21.51], [0.0, 5.68, 21.51], [1.37, 9.84, 22.86], [-1.37, 1.52, 22.86], [1.37, 4.16, 22.86], [-1.37, 7.2, 22.86], [-0.03, 2.87, 24.34], [-2.82, 5.66, 24.35], [0.07, 8.44, 24.31], [2.8, 5.71, 24.36], [1.42, 1.58, 25.76], [-1.33, 9.81, 25.7], [1.24, 7.09, 25.89], [-1.3, 4.22, 25.9], [5.55, 5.75, 26.88], [-2.53, 8.45, 27.37], [-0.15, 5.66, 27.48], [-2.92, 2.91, 27.2], [-0.63, 7.66, 28.74], [1.32, 3.87, 28.7], [3.69, 6.72, 28.45], [-4.22, 4.76, 28.71], [-2.35, 6.12, 28.82], [0.44, 1.53, 28.91], [-4.18, 5.22, 48.42], [-2.48, 4.65, 47.49], [-1.91, 6.36, 46.58], [-4.18, 5.22, 45.83], [-3.64, 6.93, 44.86], [-1.93, 6.38, 43.88], [-4.2, 5.25, 43.26], [-2.5, 4.67, 42.26], [-1.93, 6.38, 41.23], [-4.2, 5.24, 40.72], [-3.64, 6.94, 39.69], [-1.93, 6.38, 38.66], [-4.2, 5.24, 38.15], [-2.5, 4.67, 37.12], [-1.91, 6.37, 36.1], [-4.2, 5.26, 35.54], [-3.58, 6.9, 34.48], [-1.95, 6.17, 33.54], [-4.23, 5.07, 32.87], [-2.52, 4.52, 31.96], [-2.05, 6.14, 30.95], [-0.78, 4.08, 48.42], [0.93, 3.52, 47.49], [1.5, 5.22, 46.58], [-0.78, 4.09, 45.83], [-0.23, 5.8, 44.86], [1.48, 5.25, 43.88], [-0.79, 4.12, 43.26], [0.91, 3.54, 42.26], [1.48, 5.24, 41.23], [-0.8, 4.11, 40.72], [-0.23, 5.81, 39.69], [1.47, 5.24, 38.66], [-0.8, 4.11, 38.15], [0.91, 3.54, 37.12], [1.49, 5.23, 36.11], [-0.8, 4.09, 35.49], [-0.23, 5.8, 34.52], [1.43, 5.07, 33.56], [-0.76, 3.88, 32.74], [1.01, 3.64, 31.8], [1.38, 5.42, 31.04], [0.36, 7.49, 48.42], [2.06, 6.93, 47.49], [2.64, 8.63, 46.58], [0.36, 7.5, 45.83], [0.9, 9.2, 44.86], [2.61, 8.65, 43.88], [0.34, 7.52, 43.26], [2.04, 6.95, 42.26], [2.61, 8.65, 41.23], [0.34, 7.51, 40.72], [0.91, 9.22, 39.69], [2.61, 8.65, 38.66], [0.34, 7.51, 38.15], [2.04, 6.95, 37.12], [2.56, 8.67, 36.13], [0.34, 7.49, 35.49], [0.91, 9.24, 34.55], [2.6, 8.56, 33.58], [0.25, 7.52, 32.78], [2.04, 7.02, 31.96], [2.63, 8.58, 30.94], [3.77, 6.36, 48.42], [5.47, 5.79, 47.49], [0.37, 1.81, 46.58], [3.77, 6.36, 45.83], [-1.37, 2.39, 44.86], [0.34, 1.84, 43.88], [3.75, 6.39, 43.26], [5.45, 5.81, 42.26], [0.34, 1.83, 41.23], [3.75, 6.38, 40.72], [-1.37, 2.4, 39.69], [0.34, 1.84, 38.66], [3.75, 6.38, 38.15], [5.45, 5.81, 37.12], [0.31, 1.85, 36.11], [3.73, 6.39, 35.55], [-1.28, 2.36, 34.5], [0.36, 1.66, 33.56], [3.7, 6.34, 32.9], [5.4, 5.65, 32.02], [0.38, 1.68, 30.96], [2.63, 2.95, 48.42], [-1.34, 8.06, 47.49], [-0.77, 9.76, 46.58], [2.63, 2.95, 45.83], [3.17, 4.66, 44.86], [-0.79, 9.79, 43.88], [2.61, 2.98, 43.26], [-1.37, 8.08, 42.26], [-0.8, 9.78, 41.23], [2.61, 2.97, 40.72], [3.18, 4.67, 39.69], [-0.8, 9.79, 38.66], [2.61, 2.97, 38.15], [-1.37, 8.08, 37.12], [-0.79, 9.78, 36.13], [2.63, 2.94, 35.46], [3.18, 4.7, 34.55], [-0.79, 9.87, 33.62], [2.65, 2.83, 32.63], [-1.36, 7.94, 31.62], [-0.95, 9.8, 31.01]], "largest_force_eV_per_A": 0.072}, "notes_on_the_results": {"known_limit": "Our DFT code often warns that a k-mesh, which is shifted off Γ, lacks the crystal's symmetry. For 107 bulk crystals with that warning, the HSE06 gaps were within 0.1 eV of VASP's. Its effect on the slabs is untested. ", "warnings": ["Cu₂ZnSnSe₄'s bare levels, and so the dipole, are those of its partly filled plane, and may be far from a real surface's. So may the line-up, where the crystals hardly bond.", "r²SCAN all but closes Cu₂ZnSnSe₄'s gap, so its edges are less sure.", "The joined cell has rearranged, moving an atom of Sn in Cu₂ZnSnSe₄ by 1.8 Å, and another search could end elsewhere.", "Alone, the slab of Cu₂ZnSnSe₄ has rearranged, moving an atom of Sn by 1.5 Å. Its bare levels are that slab's, and the work is measured against it."]}, "run_times": ["structure search with the learned potential PET-MAD and D3 (169 atoms): 449 s on 16 vCPUs (Intel Xeon).", "r²SCAN+rVV10 potentials and edges of a bulk crystal in our DFT code, 2 runs (6 to 8 atoms): 4 to 9 s each on 16 vCPUs (AMD EPYC).", "HSE06 band edges of a bulk crystal in our DFT code, 2 runs (6 to 8 atoms): 7 to 23 s each on 16 vCPUs (AMD EPYC, Intel Xeon).", "r²SCAN+rVV10 relaxation of a slab in our DFT code, 6 runs (64 to 169 atoms): 109 to 2,221 s each on 16 vCPUs (Intel Xeon).", "r²SCAN+rVV10 single point of a slab in our DFT code, 5 runs (64 to 169 atoms): 130 to 839 s each on 16 vCPUs (Intel Xeon)."]}